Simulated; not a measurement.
{"formula": "Na3MnH8", "space_group": "I-42m", "property": "effective masses", "method": {"name": "r²SCAN without spin–orbit coupling or phonons, as the bare bands' conductivity masses, averaged over each edge's carriers at 300 K", "program": "The DFT code and BoltzTraP2 26.3.1"}, "notes": ["A carrier's mass is the harmonic mean over directions.", "The distance to the next band is the least at one k-point, among the states within 0.1 eV of the edge.", "Values are capped at 50 mₑ. A heavier mass is only rough, and the interpolation's noise can make it far too light.", "Coordinates of k are in the reciprocal axes of the conventional cell.", "The remaining notes are on the crystal's structure and ground state.", "The gap in r²SCAN is typically 20 to 30% too narrow, by our tests."], "caution": "Some of these results are doubtful; see the notes after them.", "structure": {"cell": {"a": 5.432, "c": 7.126}, "sites": [["Na", "2a", 0, 0, 0], ["Na", "4d", 0, 0.5, 0.25], ["Mn", "2b", 0, 0, 0.5], ["H", "8i", 0.1134, 0.1134, 0.3217], ["H", "8i", 0.202, 0.202, 0.551]], "relaxed_in": "r²SCAN", "starting_structure": "a guess, made by putting other elements into another crystal's structure, and relaxing or resizing it with learned potentials"}, "values": {"electron_mass_mₑ": 1.1, "electron_masses_by_direction_mₑ": {"in the ab plane": 1.2, "along c": 1.1}, "electron_density_of_states_mass_mₑ": 1.1, "effective_density_of_conduction_states_at_300_K_per_cm3": 3e+19, "conduction_bottom_at": "zone-boundary point k = (0, 0, 1)", "distance_to_the_next_conduction_band_eV": 2.02, "hole_mass_mₑ": 7.6, "hole_masses_by_direction_mₑ": {"in the ab plane": 5.1, "along c": "over 50"}, "hole_density_of_states_mass_mₑ": 15, "effective_density_of_valence_states_at_300_K_per_cm3": 1.5e+21, "valence_top_at": "zone-boundary point k = (0.5, 0.5, 0)", "distance_to_the_next_valence_band_eV": 2.16}, "ground_state": {"method": "r²SCAN", "program": "dft", "energy_above_hull_meV_per_atom": 4, "magnetic_order": "none"}, "notes_on_the_results": {"notes": ["Holes, whose edge lies at the zone-boundary point k = (0.5, 0.5, 0): 5.12 mₑ in the ab plane and 270 along c, with a harmonic mean of 7.61. Their density-of-states mass, with all bands and valleys, is 15.3 mₑ. At the edge's own wavevector, the next band lies 2.26 eV lower. Among the states within 0.1 eV of the edge, that vertical distance falls to about 2.16 eV.", "The gap of these bands, 1.82 eV, is well under HSE06's with spin–orbit coupling, 3.43, but HSE06 can overstate the gaps of such compounds, so either may be the nearer.", "The remaining notes are on the crystal's structure and ground state.", "The crystal's relaxation began in space group C2 with 12 atoms in the primitive cell, and ended within 0.03 Å of the higher symmetry of space group I-42m."], "on_the_method": {"known_error": "We have no test on bands as narrow as its holes', whose masses depend strongly on the functional, and whose real carriers often hop as small polarons."}}, "run_times": {"this_property": ["r²SCAN single point with band energies, 2 runs (12 atoms, 105 k-points): 7 s (bands at 1 k-point) and 10 s (bands at 150 k-points) on 4 vCPUs (Intel Xeon).", "r²SCAN single point with band energies, 4 runs (12 atoms, 105 k-points): from 5 s (bands at 155 k-points) to 11 s (bands at 301 k-points) on 16 vCPUs, summing to 28 s.", "BoltzTraP2, band interpolation and Boltzmann transport (12 atoms, 2 bands, 566 irreducible k-points): 11 s on 4 vCPUs (AMD EPYC).", "Together these used 9.3 vCPU-minutes."]}}